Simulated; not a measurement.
{"formula": "Ba2As3O6Br", "space_group": "P2_1/m", "property": "band gap", "method": {"name": "HSE06, without phonons or spin–orbit coupling, but for the values that name the coupling", "program": "dft", "known_error": "In our tests on crystals other than halides to which it gave 4 to 6 eV, HSE06 missed 14 measured band gaps by 0.4 eV on average, nearly always too narrow, and 28 edges of absorption by as much, either way."}, "notes": ["HSE06's band edges were sought on its k-mesh, at points where the ground state's bands lie at or near their edges, and where its own levels pointed to a narrower gap. So a place that symmetry doesn't fix is usually taken from those bands, and is only rough.", "Coordinates of k are in the reciprocal axes of the conventional cell."], "values": {"band_gap_eV": 4.78, "gap_type": "indirect", "valence_top_at": "zone-boundary point k = (0, 0, 0.5)", "conduction_bottom_at": "near k = (0.5, 0.28, −0.03)", "least_direct_gap_eV": 4.92, "least_direct_gap_at": "zone-boundary point k = (0, 0, 0.5)", "band_gap_with_spin_orbit_eV": 4.77}, "structure": {"cell": {"a": 8.35, "b": 5.464, "c": 11.245, "beta": 106.81}, "sites": [["Ba", "2e", 0.0797, 0.25, 0.2115], ["Ba", "2e", 0.1629, 0.25, 0.614], ["As", "2e", 0.5999, 0.25, 0.8393], ["As", "2e", 0.6082, 0.25, 0.1772], ["As", "2e", 0.7174, 0.25, 0.5831], ["O", "2e", 0.7574, 0.25, 0.7631], ["O", "2e", 0.8023, 0.25, 0.2815], ["O", "4f", 0.145, 0.5118, 0.413], ["O", "4f", 0.4764, 0.0048, 0.7483], ["Br", "2e", 0.1764, 0.25, 0.9368]], "relaxed_in": "r²SCAN", "starting_structure": "a guess, made by putting other elements into another crystal's structure, and relaxing or resizing it with learned potentials"}, "ground_state": {"method": "r²SCAN", "program": "dft", "energy_above_hull_meV_per_atom": 0, "band_gap_eV": 4.01, "magnetic_order": "none"}, "notes_on_the_results": {"notes": ["The gap with spin–orbit coupling is HSE06's, less the 0.01 eV that the coupling takes from the gap in r²SCAN on this structure."]}, "run_times": {"this_property": ["HSE06 single point with band energies (24 atoms, 12 k-points, bands at 8 k-points): 36 s on 16 vCPUs (Intel Xeon).", "r²SCAN+SOC single point with band energies (24 atoms, 24 k-points, with a search for the band edges over many further k-points): 52 s on 16 vCPUs (Intel Xeon).", "Together these used 23 vCPU-minutes.", "Of these, the runs added for a study of the band edges with spin–orbit coupling (methods run: r²SCAN+SOC) used 14 vCPU-minutes.", "A calculation may also rest on runs that weren't added for it."]}}